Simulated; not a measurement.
{"formula": "Sr2PAt", "space_group": "R-3m", "property": "effective masses", "method": {"name": "r²SCAN+rVV10 without spin–orbit coupling or phonons, as the bare bands' conductivity masses, averaged over each edge's carriers at 300 K", "program": "The DFT code and BoltzTraP2 26.3.1", "known_error": "In our tests against HSE06 with spin–orbit coupling, r²SCAN's mean masses were 8% off for the electrons of 12 semiconductors and 13% off for the holes of nine, which were mostly too light."}, "notes": ["A carrier's mass is the harmonic mean over directions.", "The distance to the next band is the least at one k-point, among the states within 0.1 eV of the edge.", "Spin–orbit coupling on its heavy atoms can change the masses markedly.", "Spin–orbit coupling splits a degenerate valence top, and can make the holes' density-of-states mass lighter.", "Coordinates of k are in the reciprocal axes of the conventional cell.", "The remaining notes are on the crystal's structure and ground state.", "Nearly all the compounds of At from which the hull is built are copies of like elements' compounds, so a missing competing phase is likelier than usual.", "Spin–orbit coupling, left out unless a result names it, is strong in At. In our r²SCAN tests it raised four astatides' formation energies by 0.2 eV per At atom, lowered KAtF₄'s by as much, and narrowed the astatides' gaps by up to 0.9 eV.", "The gap in r²SCAN+rVV10 is typically 20 to 30% too narrow, by our tests.", "With spin–orbit coupling a gap in r²SCAN+rVV10 is usually too narrow, so it needn't be nearer the real one than the gap without."], "values": {"electron_mass_mₑ": 0.45, "electron_masses_by_direction_mₑ": {"in the ab plane": 0.43, "along c": 0.5}, "electron_density_of_states_mass_mₑ": 1.1, "effective_density_of_conduction_states_at_300_K_per_cm3": 2.9e+19, "conduction_bottom_at": "zone-boundary point k = (0, 0.5, 1)", "distance_to_the_next_conduction_band_eV": 1.17, "hole_mass_mₑ": 2.9, "hole_masses_by_direction_mₑ": {"in the ab plane": 2.6, "along c": 3.9}, "hole_density_of_states_mass_mₑ": 4.9, "effective_density_of_valence_states_at_300_K_per_cm3": 2.7e+20, "valence_top_at": "Γ", "distance_to_the_next_valence_band_eV": 0.0}, "structure": {"cell": {"a": 4.533, "c": 23.808}, "sites": [["Sr", "6c", 0, 0, 0.2699], ["P", "3a", 0, 0, 0], ["At", "3b", 0, 0, 0.5]], "relaxed_in": "r²SCAN+rVV10", "starting_structure": "a guess, made by putting other elements into another crystal's structure, with its cell estimated from like compounds, by learned potentials and a fit to DFT's volumes"}, "ground_state": {"method": "r²SCAN+rVV10", "program": "dft", "energy_above_hull_meV_per_atom": 0, "magnetic_order": "none"}, "notes_on_the_results": {"notes": ["Two bands meet at the valence top, to within 5 meV."]}, "run_times": {"this_property": ["r²SCAN+rVV10 single point with band energies, 4 runs (4 atoms, 64 k-points): from 17 s (bands at 50 k-points) to 48 s (bands at 281 k-points) on 4 vCPUs (Intel Xeon), summing to 2.2 min.", "r²SCAN+rVV10 single point with band energies, 2 runs (4 atoms, 64 k-points, bands at 320 k-points): 13 to 20 s each on 16 vCPUs (Intel Xeon).", "BoltzTraP2, band interpolation and Boltzmann transport (4 atoms, 4 bands, 690 irreducible k-points): 31 s on 4 vCPUs (AMD EPYC).", "Together these used 20 vCPU-minutes."]}}